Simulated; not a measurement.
{"formula": "Mn3Ni12In", "space_group": "P4/mmm", "property": "plasma frequency and Fermi velocity", "method": {"name": "r²SCAN", "program": "The DFT code and BoltzTraP2 26.3.1", "known_error": "In our tests on 28 metals, its plasma frequencies missed the measured ones by 13% in the median and were mostly too high, most of all in the magnets Fe and FeSn, at 1.7 and 2.6 times the measured."}, "notes": ["BoltzTraP2 interpolated the bands from 1805 irreducible k-points. The sums over the Fermi surface are at 300 K, without spin–orbit coupling. The plasma frequency is Drude's, unscreened. All electrons are taken to have one mean free path λ, which isn't calculated. Correlations that make electrons heavier are left out.", "These are the figures of the magnetic order that is given, and can change much with that order.", "The remaining notes are on the crystal's structure and ground state.", "r²SCAN can give a metal moments that are too large, or that the real one lacks, and can choose the wrong order."], "caution": "The crystal's structure or ground state is in some doubt; see the notes after the results.", "values": {"plasma_frequency_eV": 4.44, "rms_fermi_velocity_1e5_m_per_s": 4.27, "resistivity_times_mean_free_path_1e-16_ohm_m2": 12.6, "lowest_plasma_frequency_eV": 3.88, "highest_plasma_frequency_eV": 4.7, "resistivity_times_mean_free_path_along_best_axis_1e-16_ohm_m2": 10.8, "resistivity_times_mean_free_path_along_worst_axis_1e-16_ohm_m2": 18.9, "spin_polarisation_of_current_percent": 49}, "structure": {"cell": {"a": 3.593, "c": 14.309}, "sites": [["Mn", "1a", 0, 0, 0], ["Mn", "2g", 0, 0, 0.2443], ["Ni", "1c", 0.5, 0.5, 0], ["Ni", "1d", 0.5, 0.5, 0.5], ["Ni", "2h", 0.5, 0.5, 0.2451], ["Ni", "4i", 0, 0.5, 0.1221], ["Ni", "4i", 0, 0.5, 0.3658], ["In", "1b", 0, 0, 0.5]], "relaxed_in": "r²SCAN", "starting_structure": "a guess, made by putting other elements into a known structure and scaling its cell"}, "ground_state": {"method": "r²SCAN", "program": "dft", "energy_above_hull_meV_per_atom": 24, "magnetic_order": "ferromagnetic", "kind_of_order_is_decided_in_this_method": false}, "notes_on_the_results": {"notes": ["The plasma frequency is 4.70 eV in the ab plane and 3.88 along c, with a root mean square of 4.44.", "The resistivity times λ is 10.8 × 10⁻¹⁶ Ω m² in the ab plane and 18.9 along c, with a harmonic mean of 12.6.", "The mean plasma frequency is 3.84 eV for the majority spin and 2.23 eV for the minority spin, which add in squares. In these sums the two spins have 0.17 and 0.31 states per eV and atom, with root-mean-square velocities of 6.18 and 2.68 × 10⁵ m/s. With one relaxation time, the current's spin polarisation is 49%, in favour of the majority spin.", "The remaining notes are on the crystal's structure and ground state.", "The magnetic order is undecided, since the lowest states are too close to rank with confidence."]}, "run_times": {"this_property": ["r²SCAN single point with band energies, 22 runs (16 atoms, 1,352 k-points, spin-polarised): from 45 s (bands at 258 k-points) to 2.6 min (bands at 160 k-points) on 16 vCPUs, summing to 34 min.", "BoltzTraP2, band interpolation and Boltzmann transport, 5 runs (16 atoms, 27 bands): from 14 s (56 irreducible k-points) to 39 s (1,805 irreducible k-points) on 4 vCPUs (Intel Xeon), summing to 2.4 min.", "Together these used 9.2 vCPU-hours."]}}